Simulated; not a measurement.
{"material": "C2/m ZnV₂O₆(201) on Ibam SiS₂(100)", "family": "junctions of semiconductors and insulators", "design": {"substrate": "SiS2", "film": "ZnV2O6", "fit": 1}, "method": "One abrupt interface between two stoichiometric slabs in vacuum, at 0 K, with the film strained to the substrate. Indices are on the axes of each space group's standard setting. Each crystal was relaxed beforehand in r²SCAN+rVV10 in VASP. The learned potential PET-MAD ranked its faces and endings, and with D3 chose the arrangement, and but for magnetic metals and some other magnets set the film's thinning and inner displacements and each slab's far face, which DFT holds as they are. r²SCAN+rVV10 in our DFT code (PAW, 480 eV, dipole correction) relaxed up to 6 Å on each side of the interface, and the same atoms of each slab alone, for up to three pairs of endings. The values are those of the pair with the highest work of separation less the cost of its two cuts, which is the potential's less what the bare slabs gain in DFT. Band edges are those of the unstrained bulk crystals in HSE06, plus any spin–orbit shift from r²SCAN in VASP, lined up by the atoms' potentials in each slab's middle, and followed to the interface along any field there.", "check_against_measurements": {"summary": "The valence offsets were compared with published measurements on 103 pairs, whatever face was measured, and the conduction offsets on 40, many of them derived from measured gaps. They were 0.91 and 0.93 eV off (root mean square). Half of the valence offsets were within 0.38 eV, but 19 missed by over 1 eV, and the worst by 3.9 eV. Sorted afterwards, those with a face that is said to be made neutral by a partly filled plane, or with a warning of a field, did no better than predicting no change, and those with a gap of over 6 eV were about 1.2 eV off. The work and the dipole are unchecked. About a fifth of the library was added after this comparison: most of its magnets, ordered alloys and semimetals, every crystal of over 24 atoms, and those with Pr, Nd or a noble gas.", "properties": {"valence offset": {"bar": "missed, with a mean error in a change of 0.92 eV, against a bar of 0.35 and 1.76 for predicting no change", "least_change_taken_as_resolved": "0.95 eV"}, "conduction offset": {"bar": "missed, with a mean error in a change of 0.70 eV, against a bar of 0.35 and 1.42 for predicting no change", "least_change_taken_as_resolved": "0.95 eV"}}}, "known_limit": "Our DFT code often warns that a k-mesh, which is shifted off Γ, lacks the crystal's symmetry. For 107 bulk crystals with that warning, the HSE06 gaps were within 0.1 eV of VASP's. Its effect on the slabs is untested.", "warnings": ["Nothing tests how far the two crystals would react in time, or whether this interface could be grown. Other faces, endings or oxygen contents can give very different values."], "substrate": {"formula": "SiS2", "space_group": "Ibam", "lattice_lengths_A": [5.58, 9.494, 5.525], "face": "(100)", "cells_in_the_ending": 1, "outer_planes_before_relaxing": "S₂, Si₂ at 1.2 Å, S₂ at 2.3 Å, S₂ at 2.8 Å", "on_the_relaxed_bare_face": "each element's outermost atom lies at a depth of 0.0 Å for S and 1.2 Å for Si", "hse06_gap_eV": 3.88, "r2scan_rvv10_gap_without_spin_orbit_coupling_eV": 3.13, "spin_orbit_coupling_included": false, "bare_ionisation_energy_eV": 6.87, "bare_electron_affinity_eV": 3.0}, "film": {"formula": "ZnV2O6", "space_group": "C2/m", "lattice_lengths_A": [9.21, 3.495, 6.505], "face": "(201)", "cells_in_the_ending": 1, "outer_planes_before_relaxing": "O, O at 1.0 Å, ZnV₂O at 1.7 Å, O at 1.9 Å", "on_the_relaxed_bare_face": "each element's outermost atom lies at a depth of 0.0 Å for O, 1.5 Å for V and 2.1 Å for Zn", "note": "The lattice lengths are the unstrained crystal's, and the bare levels the strained film's.", "hse06_gap_eV": 3.58, "r2scan_rvv10_gap_without_spin_orbit_coupling_eV": 2.41, "spin_orbit_coupling_included": true, "bare_ionisation_energy_eV": 9.01, "bare_electron_affinity_eV": 5.43}, "fit": "3 cells of ZnV₂O₆(201) on 2 of SiS₂(100), with [1-3-2] along [01-1], in 104.9 Å² and 273 atoms; the film is strained by +4.8% and +2.5% in the plane and −2.5% along its normal", "values": {"valence_offset_eV": -1.82, "conduction_offset_eV": -2.11, "work_of_separation_J_per_m2": 0.24, "shortest_distance_across_A": 1.73, "interface_dipole_eV": 0.32, "alignment": "staggered (type II), with the lower conduction edge in ZnV₂O₆ and the higher valence edge in SiS₂"}, "standard_errors": {}, "definitions": {"valence_offset_eV": "The film's valence edge less the substrate's.", "conduction_offset_eV": "The film's conduction edge less the substrate's.", "work_of_separation_J_per_m2": "The energy to part the interface into two relaxed slabs, with the film still strained.", "shortest_distance_across_A": "The shortest distance between an atom of the substrate and one of the film.", "interface_dipole_eV": "How far joining raises the film's levels against the substrate's, from where a common vacuum level puts them."}, "search": ["the learned potential PET-MAD, with D3's dispersion, relaxed 32 placings, and has a work of separation of 0.25 J/m² for this one", "SiS₂ ends, before relaxing and in one cell of its face, in S₂, Si₂ at 1.2 Å, S₂ at 2.3 Å, S₂ at 2.8 Å", "ZnV₂O₆ ends, before relaxing and in one cell of its face, in O, O at 1.0 Å, ZnV₂O at 1.7 Å, O at 1.9 Å"], "other_endings": [], "bonding": "shortest distance across 1.73 Å (O–Si, the film's atom first); contacts within 1.17 times their covalent radii and 0.7 Å of both atoms' shortest: O–Si 1.0 per nm² at 1.73 Å, Zn–S 1.0 per nm² at 2.57 Å, V–S 1.0 per nm² at 2.83 Å", "structure": {"cell_A": [[5.525, 9.494, 0.0], [-5.525, 9.494, 0.0], [0.0, 0.0, 56.0]], "symbols": "S S Si Si S S S S Si Si S S S S Si Si S S S S Si Si S S S S Si Si S S S S Si Si S S S S Si Si S S S S Si Si S S S S Si Si S S S S Si Si S S S S Si Si S S S S Si Si S S S S Si Si S S S S Si Si S S O O O V Zn V O O O O O O V Zn V O O O O O O V Zn V O O O O O O V Zn V O O O O O O V Zn V O O O O O O V Zn V O O O O O O V Zn V O O O O O O V Zn V O O O O O O V Zn V O O O O O O V Zn V O O O O O O V Zn V O O O O O O V Zn V O O O O O O V Zn V O O O O O O V Zn V O O O O O O V Zn V O O O O O O V Zn V O O O O O O V Zn V O O O O O O V Zn V O O O O O O V Zn V O O O O O O V Zn V O O O O O O V Zn V O O O", "substrate_atoms": 84, "positions_from_the_learned_potential_A": [[2.78, 8.35, 7.62], [0.02, 1.13, 7.63], [-4.13, 9.48, 8.79], [-1.36, 9.48, 8.79], [-2.74, 10.62, 9.94], [0.02, 8.33, 9.93], [0.01, 3.62, 10.48], [2.77, 5.87, 10.49], [-1.37, 14.24, 11.66], [1.39, 4.74, 11.66], [0.01, 5.87, 12.83], [-2.75, 13.1, 12.82], [2.76, 8.37, 13.29], [-0.0, 1.13, 13.29], [-4.14, 9.49, 14.46], [-1.38, 9.49, 14.46], [-2.76, 10.62, 15.62], [-0.0, 8.37, 15.62], [-0.0, 3.62, 16.08], [2.76, 5.88, 16.08], [-1.38, 14.24, 17.25], [1.38, 4.75, 17.25], [-0.0, 5.88, 18.41], [-2.76, 13.11, 18.41], [2.76, 8.37, 18.87], [-0.0, 1.13, 18.87], [-4.14, 9.49, 20.04], [-1.38, 9.49, 20.04], [-2.76, 10.62, 21.2], [-0.0, 8.37, 21.2], [0.14, 3.58, 21.71], [2.89, 5.89, 21.64], [-1.23, 14.28, 22.81], [1.53, 4.75, 22.83], [0.17, 5.87, 24.01], [-2.59, 13.14, 23.98], [3.16, 8.33, 24.55], [-4.96, 10.34, 24.89], [-3.63, 9.21, 26.32], [-1.02, 9.47, 25.56], [-2.19, 10.92, 26.53], [0.07, 17.62, 27.11], [-2.75, 8.35, 7.62], [0.02, 10.62, 7.63], [1.4, 9.48, 8.79], [4.16, 9.48, 8.79], [2.78, 10.62, 9.94], [0.02, 17.82, 9.93], [0.01, 13.12, 10.48], [-2.75, 5.87, 10.49], [-1.37, 4.74, 11.66], [1.39, 14.24, 11.66], [0.01, 15.36, 12.83], [2.77, 13.1, 12.82], [-2.76, 8.37, 13.29], [-0.0, 10.62, 13.29], [1.38, 9.49, 14.46], [4.14, 9.49, 14.46], [2.76, 10.62, 15.62], [-0.0, 17.86, 15.62], [-0.0, 13.11, 16.08], [-2.76, 5.88, 16.08], [-1.38, 4.75, 17.25], [1.38, 14.24, 17.25], [-0.0, 15.37, 18.41], [2.76, 13.11, 18.41], [-2.76, 8.37, 18.87], [-0.0, 10.62, 18.87], [1.38, 9.49, 20.04], [4.14, 9.49, 20.04], [2.76, 10.62, 21.2], [-0.0, 17.86, 21.2], [0.15, 13.15, 21.65], [-2.59, 5.89, 21.68], [-1.23, 4.75, 22.86], [1.54, 14.26, 22.84], [0.15, 15.4, 23.99], [2.9, 13.14, 24.03], [-2.49, 8.17, 24.77], [0.42, 10.48, 24.34], [1.74, 9.46, 25.65], [4.5, 9.4, 25.81], [3.09, 10.69, 26.81], [0.34, 8.24, 26.67], [-3.44, 10.31, 48.38], [0.84, 12.74, 47.15], [-0.15, 18.51, 46.84], [-3.8, 10.11, 46.87], [-0.72, 11.87, 46.29], [4.05, 10.36, 46.53], [0.3, 1.9, 46.67], [-2.42, 10.89, 46.03], [-1.36, 13.61, 45.44], [3.85, 10.24, 44.9], [-4.24, 9.84, 44.36], [-3.34, 12.45, 43.88], [-1.6, 13.61, 43.75], [5.16, 8.91, 43.74], [-2.89, 10.6, 43.78], [-0.97, 11.71, 43.66], [-0.18, 14.3, 43.12], [4.67, 10.75, 42.58], [-3.05, 10.49, 42.11], [-1.94, 13.27, 41.57], [0.75, 12.68, 41.02], [4.39, 10.66, 40.94], [-3.61, 12.32, 40.91], [-0.55, 13.96, 40.87], [4.92, 8.77, 40.79], [0.26, 1.86, 40.24], [-2.32, 10.96, 39.69], [-0.83, 13.87, 39.22], [3.96, 10.32, 38.69], [-4.4, 9.73, 38.13], [-2.61, 10.88, 38.05], [0.45, 12.53, 38.02], [-0.17, 1.52, 37.98], [-3.91, 12.15, 37.9], [-1.21, 11.57, 37.35], [-0.11, 14.34, 36.81], [-0.46, 1.42, 36.34], [-3.04, 10.53, 35.8], [-2.18, 13.11, 35.24], [-0.39, 14.25, 35.16], [-4.7, 9.58, 35.13], [-1.64, 11.22, 35.09], [0.15, 12.36, 35.01], [4.68, 8.62, 34.46], [0.27, 1.9, 33.92], [-1.91, 11.11, 33.46], [-0.77, 13.95, 32.85], [3.71, 10.17, 32.33], [0.08, 1.77, 32.27], [-2.43, 12.95, 32.28], [0.57, 14.75, 32.19], [-4.96, 9.43, 32.15], [1.44, 2.55, 31.67], [-1.14, 11.7, 31.1], [0.36, 14.7, 30.49], [-0.36, 1.5, 30.04], [-3.12, 10.42, 29.48], [-1.31, 11.51, 29.47], [1.57, 13.2, 29.73], [1.01, 2.27, 29.24], [-2.71, 12.82, 29.19], [0.04, 12.32, 28.86], [0.66, 2.02, 27.72], [-1.6, 7.14, 48.38], [2.68, 9.58, 47.15], [1.7, 15.35, 46.84], [-1.96, 6.94, 46.87], [1.12, 8.71, 46.29], [0.37, 16.68, 46.53], [-3.38, 8.23, 46.67], [-0.58, 7.72, 46.03], [0.49, 10.45, 45.44], [0.16, 16.57, 44.9], [-2.4, 6.67, 44.36], [-1.5, 9.29, 43.88], [0.24, 10.44, 43.75], [1.48, 15.24, 43.74], [-1.04, 7.44, 43.78], [0.87, 8.55, 43.66], [1.66, 11.14, 43.12], [0.99, 17.08, 42.58], [-1.21, 7.32, 42.11], [-0.1, 10.11, 41.57], [2.6, 9.52, 41.02], [0.7, 16.99, 40.94], [-1.77, 9.15, 40.91], [1.29, 10.8, 40.87], [1.24, 15.1, 40.79], [-3.43, 8.19, 40.24], [-0.48, 7.8, 39.69], [1.01, 10.7, 39.22], [0.27, 16.65, 38.69], [-2.56, 6.57, 38.13], [-0.76, 7.71, 38.05], [2.29, 9.37, 38.02], [-3.86, 7.84, 37.98], [-2.07, 8.98, 37.9], [0.63, 8.4, 37.35], [1.73, 11.18, 36.81], [-4.14, 7.75, 36.34], [-1.19, 7.37, 35.8], [-0.34, 9.95, 35.24], [1.45, 11.09, 35.16], [-2.86, 6.42, 35.13], [0.2, 8.06, 35.09], [1.99, 9.2, 35.01], [1.0, 14.94, 34.46], [-3.42, 8.22, 33.92], [-0.12, 7.97, 33.48], [1.06, 10.76, 32.85], [0.07, 16.53, 32.36], [-3.64, 8.07, 32.29], [-0.63, 9.75, 32.3], [2.42, 11.54, 32.22], [-3.14, 6.27, 32.13], [-2.28, 8.86, 31.59], [0.68, 8.38, 31.19], [2.25, 11.42, 30.53], [-4.05, 7.82, 29.94], [-1.34, 7.31, 29.47], [0.53, 8.33, 29.54], [3.51, 10.05, 29.61], [-2.64, 8.59, 29.38], [-0.76, 9.71, 29.32], [1.95, 9.03, 29.04], [-2.87, 8.5, 27.69], [0.24, 3.98, 48.38], [-1.0, 15.91, 47.15], [3.54, 12.18, 46.84], [-0.11, 3.78, 46.87], [2.96, 5.54, 46.29], [2.21, 13.52, 46.53], [-1.54, 5.07, 46.67], [1.26, 4.56, 46.03], [2.33, 7.28, 45.44], [2.0, 13.4, 44.9], [-0.56, 3.51, 44.36], [0.34, 6.12, 43.88], [2.08, 7.28, 43.75], [3.32, 12.08, 43.74], [0.8, 4.27, 43.78], [2.71, 5.39, 43.66], [3.5, 7.97, 43.12], [2.83, 13.91, 42.58], [0.63, 4.16, 42.11], [1.74, 6.94, 41.57], [-1.09, 15.85, 41.02], [2.55, 13.83, 40.94], [0.07, 5.99, 40.91], [3.14, 7.63, 40.87], [3.08, 11.94, 40.79], [-1.59, 5.02, 40.24], [1.36, 4.63, 39.69], [2.85, 7.54, 39.22], [2.12, 13.48, 38.69], [-0.71, 3.4, 38.13], [1.08, 4.55, 38.05], [-1.39, 15.7, 38.02], [-2.02, 4.68, 37.98], [-0.23, 5.82, 37.9], [2.47, 5.24, 37.35], [3.58, 8.01, 36.81], [-2.3, 4.59, 36.34], [0.65, 4.2, 35.8], [1.5, 6.78, 35.24], [3.29, 7.92, 35.16], [-1.02, 3.25, 35.13], [2.04, 4.89, 35.09], [-1.7, 15.53, 35.01], [2.84, 11.78, 34.46], [-1.58, 5.06, 33.92], [1.76, 4.82, 33.46], [2.92, 7.59, 32.85], [1.87, 13.35, 32.28], [-1.77, 4.91, 32.27], [1.23, 6.6, 32.3], [4.26, 8.4, 32.23], [-1.3, 3.09, 32.15], [-0.42, 5.67, 31.65], [2.56, 5.28, 31.12], [4.14, 8.26, 30.53], [-2.24, 4.64, 29.94], [0.53, 4.11, 29.37], [2.3, 5.14, 29.49], [-0.33, 16.4, 29.48], [-0.86, 5.42, 29.17], [0.96, 6.48, 29.23], [-1.92, 15.41, 28.78], [-1.16, 5.33, 27.63]], "relaxed_positions_A": [[2.78, 8.35, 7.62], [0.02, 1.13, 7.63], [-4.13, 9.48, 8.79], [-1.36, 9.48, 8.79], [-2.74, 10.62, 9.94], [0.02, 8.33, 9.93], [0.01, 3.62, 10.48], [2.77, 5.87, 10.49], [-1.37, 14.24, 11.66], [1.39, 4.74, 11.66], [0.01, 5.87, 12.83], [-2.75, 13.1, 12.82], [2.76, 8.37, 13.29], [0.0, 1.13, 13.29], [-4.14, 9.49, 14.46], [-1.38, 9.49, 14.46], [-2.76, 10.62, 15.62], [0.0, 8.37, 15.62], [0.0, 3.62, 16.08], [2.76, 5.88, 16.08], [-1.38, 14.24, 17.25], [1.38, 4.75, 17.25], [0.0, 5.88, 18.41], [-2.76, 13.11, 18.41], [2.76, 8.37, 18.87], [0.0, 1.13, 18.87], [-4.14, 9.49, 20.04], [-1.38, 9.49, 20.04], [-2.76, 10.62, 21.2], [0.0, 8.37, 21.2], [0.14, 3.58, 21.7], [2.9, 5.89, 21.64], [-1.22, 14.27, 22.81], [1.54, 4.74, 22.82], [0.18, 5.87, 24.0], [-2.59, 13.14, 23.98], [3.15, 8.35, 24.55], [-4.95, 10.31, 24.9], [-3.62, 9.18, 26.31], [-1.01, 9.48, 25.56], [-2.19, 10.91, 26.57], [0.08, 17.51, 27.07], [-2.75, 8.35, 7.62], [0.02, 10.62, 7.63], [1.4, 9.48, 8.79], [4.16, 9.48, 8.79], [2.78, 10.62, 9.94], [0.02, 17.82, 9.93], [0.01, 13.12, 10.48], [-2.75, 5.87, 10.49], [-1.37, 4.74, 11.66], [1.39, 14.24, 11.66], [0.01, 15.36, 12.83], [2.77, 13.1, 12.82], [-2.76, 8.37, 13.29], [0.0, 10.62, 13.29], [1.38, 9.49, 14.46], [4.14, 9.49, 14.46], [2.76, 10.62, 15.62], [0.0, 17.86, 15.62], [0.0, 13.11, 16.08], [-2.76, 5.88, 16.08], [-1.38, 4.75, 17.25], [1.38, 14.24, 17.25], [0.0, 15.37, 18.41], [2.76, 13.11, 18.41], [-2.76, 8.37, 18.87], [0.0, 10.62, 18.87], [1.38, 9.49, 20.04], [4.14, 9.49, 20.04], [2.76, 10.62, 21.2], [0.0, 17.86, 21.2], [0.16, 13.13, 21.65], [-2.59, 5.89, 21.67], [-1.22, 4.75, 22.85], [1.54, 14.26, 22.83], [0.16, 15.39, 23.99], [2.91, 13.14, 24.03], [-2.46, 8.17, 24.77], [0.44, 10.53, 24.39], [1.75, 9.46, 25.68], [4.52, 9.36, 25.82], [3.13, 10.66, 26.86], [0.35, 8.25, 26.7], [-3.47, 10.3, 48.36], [0.81, 12.73, 47.12], [-0.17, 18.5, 46.82], [-3.83, 10.09, 46.85], [-0.75, 11.86, 46.26], [4.02, 10.34, 46.51], [0.28, 1.89, 46.65], [-2.45, 10.88, 46.01], [-1.38, 13.6, 45.42], [3.82, 10.23, 44.87], [-4.27, 9.82, 44.33], [-3.37, 12.44, 43.86], [-1.63, 13.59, 43.73], [5.13, 8.9, 43.71], [-2.91, 10.59, 43.75], [-1.0, 11.7, 43.63], [-0.21, 14.29, 43.09], [4.64, 10.74, 42.56], [-3.08, 10.48, 42.09], [-1.97, 13.26, 41.55], [0.73, 12.67, 40.99], [4.36, 10.65, 40.91], [-3.64, 12.31, 40.88], [-0.58, 13.95, 40.85], [4.9, 8.76, 40.77], [0.23, 1.85, 40.21], [-2.35, 10.95, 39.67], [-0.86, 13.85, 39.2], [3.93, 10.31, 38.66], [-4.43, 9.72, 38.11], [-2.63, 10.86, 38.03], [0.42, 12.52, 37.99], [-0.2, 1.5, 37.96], [-3.94, 12.14, 37.88], [-1.24, 11.55, 37.32], [-0.14, 14.33, 36.78], [-0.49, 1.41, 36.31], [-3.06, 10.52, 35.78], [-2.21, 13.1, 35.22], [-0.42, 14.24, 35.14], [-4.73, 9.57, 35.11], [-1.67, 11.21, 35.07], [0.12, 12.35, 34.99], [4.66, 8.6, 34.44], [0.24, 1.88, 33.9], [-1.94, 11.1, 33.44], [-0.79, 13.95, 32.83], [3.7, 10.17, 32.33], [0.06, 1.76, 32.24], [-2.43, 12.96, 32.22], [0.52, 14.8, 32.16], [-4.99, 9.42, 32.12], [1.42, 2.55, 31.64], [-1.17, 11.67, 31.09], [0.33, 14.71, 30.48], [-0.38, 1.5, 30.04], [-3.13, 10.42, 29.49], [-1.32, 11.51, 29.44], [1.57, 13.22, 29.69], [1.0, 2.27, 29.23], [-2.72, 12.81, 29.18], [0.04, 12.32, 28.86], [0.65, 2.0, 27.71], [-1.63, 7.13, 48.36], [2.65, 9.57, 47.12], [1.67, 15.33, 46.82], [-1.98, 6.93, 46.85], [1.09, 8.7, 46.26], [0.34, 16.67, 46.51], [-3.41, 8.22, 46.65], [-0.61, 7.71, 46.01], [0.46, 10.43, 45.42], [0.13, 16.56, 44.87], [-2.43, 6.66, 44.33], [-1.53, 9.28, 43.86], [0.21, 10.43, 43.73], [1.45, 15.23, 43.71], [-1.07, 7.43, 43.75], [0.84, 8.54, 43.63], [1.63, 11.13, 43.09], [0.96, 17.07, 42.56], [-1.24, 7.31, 42.09], [-0.13, 10.09, 41.55], [2.57, 9.51, 40.99], [0.68, 16.98, 40.91], [-1.8, 9.14, 40.88], [1.27, 10.78, 40.85], [1.21, 15.09, 40.77], [-3.46, 8.18, 40.21], [-0.51, 7.79, 39.67], [0.98, 10.69, 39.2], [0.25, 16.64, 38.66], [-2.58, 6.56, 38.11], [-0.79, 7.7, 38.03], [2.26, 9.35, 37.99], [-3.89, 7.83, 37.96], [-2.1, 8.97, 37.88], [0.6, 8.39, 37.32], [1.71, 11.16, 36.78], [-4.17, 7.74, 36.31], [-1.22, 7.36, 35.78], [-0.37, 9.93, 35.22], [1.42, 11.08, 35.14], [-2.89, 6.4, 35.11], [0.17, 8.05, 35.07], [1.96, 9.19, 34.99], [0.97, 14.93, 34.44], [-3.44, 8.21, 33.9], [-0.15, 7.95, 33.46], [1.03, 10.77, 32.84], [0.05, 16.53, 32.36], [-3.66, 8.08, 32.26], [-0.63, 9.77, 32.24], [2.37, 11.59, 32.19], [-3.17, 6.25, 32.11], [-2.29, 8.85, 31.58], [0.63, 8.38, 31.19], [2.24, 11.42, 30.51], [-4.07, 7.83, 29.97], [-1.35, 7.3, 29.48], [0.51, 8.32, 29.52], [3.5, 10.09, 29.5], [-2.65, 8.6, 29.4], [-0.78, 9.7, 29.31], [1.95, 9.0, 29.06], [-2.89, 8.48, 27.71], [0.21, 3.97, 48.36], [-1.03, 15.9, 47.12], [3.51, 12.17, 46.82], [-0.14, 3.77, 46.85], [2.93, 5.53, 46.26], [2.18, 13.51, 46.51], [-1.57, 5.05, 46.65], [1.23, 4.55, 46.01], [2.3, 7.27, 45.42], [1.98, 13.39, 44.87], [-0.59, 3.5, 44.33], [0.31, 6.11, 43.86], [2.05, 7.27, 43.73], [3.29, 12.07, 43.71], [0.77, 4.26, 43.75], [2.69, 5.37, 43.63], [3.48, 7.96, 43.09], [2.8, 13.9, 42.56], [0.61, 4.15, 42.09], [1.71, 6.93, 41.55], [-1.12, 15.84, 40.99], [2.52, 13.81, 40.91], [0.05, 5.98, 40.88], [3.11, 7.62, 40.85], [3.05, 11.92, 40.77], [-1.61, 5.01, 40.21], [1.33, 4.62, 39.67], [2.82, 7.53, 39.2], [2.09, 13.47, 38.66], [-0.74, 3.39, 38.11], [1.05, 4.53, 38.03], [-1.42, 15.68, 37.99], [-2.04, 4.67, 37.96], [-0.26, 5.81, 37.88], [2.44, 5.23, 37.32], [3.55, 8.0, 36.78], [-2.33, 4.58, 36.31], [0.62, 4.19, 35.78], [1.47, 6.77, 35.22], [3.26, 7.91, 35.14], [-1.05, 3.24, 35.11], [2.01, 4.88, 35.07], [-1.72, 15.52, 34.99], [2.81, 11.77, 34.44], [-1.6, 5.05, 33.9], [1.73, 4.8, 33.44], [2.89, 7.59, 32.84], [1.85, 13.34, 32.26], [-1.79, 4.91, 32.24], [1.23, 6.6, 32.24], [4.21, 8.44, 32.2], [-1.32, 3.08, 32.12], [-0.43, 5.67, 31.63], [2.55, 5.28, 31.11], [4.12, 8.26, 30.52], [-2.26, 4.64, 29.94], [0.52, 4.11, 29.37], [2.29, 5.14, 29.47], [-0.33, 16.47, 29.38], [-0.87, 5.43, 29.17], [0.94, 6.47, 29.23], [-1.94, 15.42, 28.78], [-1.19, 5.33, 27.64]], "largest_force_eV_per_A": 0.035}, "run_times": ["structure search with the learned potential PET-MAD and D3 (273 atoms): 966 s on 16 vCPUs (AMD EPYC).", "r²SCAN+rVV10 potentials and edges of a bulk crystal in our DFT code, 2 runs (6 to 9 atoms): 4 to 8 s each on 16 vCPUs (AMD EPYC).", "HSE06 band edges of a bulk crystal in our DFT code, 2 runs (6 to 9 atoms): 7 to 9 s each on 16 vCPUs (AMD EPYC).", "r²SCAN+rVV10 relaxation of a slab in our DFT code, 3 runs (84 to 273 atoms): 84 to 837 s each on 16 vCPUs (AMD EPYC).", "r²SCAN+rVV10 single point of a slab in our DFT code, 3 runs (84 to 273 atoms): 49 to 259 s each on 16 vCPUs (AMD EPYC, Intel Xeon)."]}